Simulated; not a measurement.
{"series": "Adsorption of the monoaminosilanes on Si(100)-(2×1), with one F on each dimer atom", "what_changes": "the amino group", "about": "These values are gathered from the members' own records, and the series may have further members that aren't given here. A pair of members is compared in the methods that have both. The methods disagree on it if two put it in opposite orders, each by more than any stated margin, and it's otherwise too close to tell if one is within that margin. Signs are counted likewise. A percentage is null where the mean size is within the margin. Agreement between methods doesn't show that they're right.", "quantities": [{"quantity": "adsorption energy, in eV", "methods_and_checks": ["Plane-wave PAW DFT, with one adsorbate in a periodic slab's cell. A learned potential proposed the poses, r²SCAN+rVV10 relaxed the best, and the other functionals took its lowest structure, which they relaxed again on metals and left as it was elsewhere, so another form may be lower in them. Each value is for the lowest structure found in which the adsorbate stays whole, counted from the clean slab and the free adsorbate, and is negative for binding. A member that reacted in every start, or in effect in its lowest structure, is missing. Reactions weren't searched for and no barrier was calculated, so a member with no remark on a lower product may be only metastable too. Members can also differ in their cell, as each one's coverage shows, and unlike surfaces in their slab's thickness and in how fully they're ended."], "members": [{"member": "SiH3(NMe2)", "note": "0.8 per nm²; no bond to the surface; the search also met a lower product of a reaction, at -1.20 eV in r²SCAN+rVV10; its class is unchecked against measurements", "r²SCAN+rVV10": -0.5, "rev-vdW-DF2": -0.44, "RPBE-D3": -0.37, "HSE06-D3": -0.5, "ωB97M-V": -0.53}, {"member": "SiH3(NiPr2)", "note": "0.8 per nm²; no bond to the surface; the search also met a lower product of a reaction, at -1.26 eV in r²SCAN+rVV10; its class is unchecked against measurements", "r²SCAN+rVV10": -0.57, "rev-vdW-DF2": -0.49, "RPBE-D3": -0.44, "HSE06-D3": -0.57, "ωB97M-V": -0.62}, {"member": "SiH3(NSi2H6)", "note": "0.8 per nm²; no bond to the surface; the search also met a lower product of a reaction, at -1.17 eV in r²SCAN+rVV10; its class is unchecked against measurements", "r²SCAN+rVV10": -0.52, "rev-vdW-DF2": -0.43, "RPBE-D3": -0.36, "HSE06-D3": -0.56, "ωB97M-V": -0.6}], "agreement": {"margin": 0.05, "all methods": {"on_each_member's_sign": {"agree": 3, "disagree": 0}, "on_each_pair's_order": {"agree": 0, "disagree": 0, "too_close_to_tell": 3}}, "rev-vdW-DF2 against r²SCAN+rVV10": {"on_each_member's_sign": {"agree": 3, "disagree": 0}, "on_each_pair's_order": {"agree": 0, "disagree": 0, "too_close_to_tell": 3}, "mean_difference": 0.0767, "mean_absolute_difference_as_percent_of_the_mean_size": 14.5, "mean_absolute_difference_in_changes_between_members_as_percent_of_their_mean_size": null}, "RPBE-D3 against r²SCAN+rVV10": {"on_each_member's_sign": {"agree": 3, "disagree": 0}, "on_each_pair's_order": {"agree": 1, "disagree": 0, "too_close_to_tell": 2}, "mean_difference": 0.14, "mean_absolute_difference_as_percent_of_the_mean_size": 26.4, "mean_absolute_difference_in_changes_between_members_as_percent_of_their_mean_size": null}, "HSE06-D3 against r²SCAN+rVV10": {"on_each_member's_sign": {"agree": 3, "disagree": 0}, "on_each_pair's_order": {"agree": 1, "disagree": 0, "too_close_to_tell": 2}, "mean_difference": -0.0133, "mean_absolute_difference_as_percent_of_the_mean_size": 2.5, "mean_absolute_difference_in_changes_between_members_as_percent_of_their_mean_size": null}, "ωB97M-V against r²SCAN+rVV10": {"on_each_member's_sign": {"agree": 3, "disagree": 0}, "on_each_pair's_order": {"agree": 1, "disagree": 0, "too_close_to_tell": 2}, "mean_difference": -0.0533, "mean_absolute_difference_as_percent_of_the_mean_size": 10.1, "mean_absolute_difference_in_changes_between_members_as_percent_of_their_mean_size": null}}}]}